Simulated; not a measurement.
{"title": "Ordered monolayers of R–PO(OH)₂ (R = dodecyl) on bare Ru(0001)", "method": "Plane-wave PAW DFT in VASP 6.6.1, at 0 K with no vibrations. rev-vdW-DF2 relaxed the structures, and r²SCAN+rVV10, optB88-vdW and BEEF-vdW are single points on those. The three vdW-DFs use VASP's recommended PAW datasets at 500 eV, and r²SCAN+rVV10 harder ones at 600 eV. The single points have real-space projectors, a dipole correction and on a metal a finer mesh of k-points than the relaxations. Smearing is Gaussian, of 0.15 eV on a metal and otherwise 0.03, and energies are extrapolated to none. At each density, rigid molecules with extended chains were packed from random starts, the learned potential PET-MAD-S with D3 relaxed and varied the best of those, and DFT relaxed the lowest few. The free molecule is the lowest of up to four conformers, with its chain extended. A second search on the potential began from the lowest arrangements of the heads and their protons that it had found with ethyl tails.", "known_errors": "This kind of calculation missed our marks against measured monolayers, each of which was compared at its measured density, or else at the one with the lowest energy per molecule. For 33 layers the change of work function was off by 0.5 to 0.6 eV (69 to 87%, by the functional), mostly too negative, which is about as poor as guessing one value. Only 8 of those were measured from a clean face, and there rev-vdW-DF2 was off by 0.4 eV (56%). The tilts of 22 were off by 23° (109%), mostly too large. The thicknesses of 13 were off by 18%, and the densities of 18 by 19%, both mostly too small. The energies are unchecked. A second, harder search of 55 random layers found a packing over 0.1 eV lower for 3 of them, by up to 0.3 eV (16%). It moved their changes of work function, which depend strongly on the packing, by about 0.14 eV (12%) on average, and by up to 1.6 eV. Finer k-points moved 16 layers' energies by at most 0.02 eV (0.3% on average). The layer is a perfect crystal with at most three molecules in its cell, on a flat face. So small a cell can space the heads unevenly, which overstates a layer's crowding. A real layer has disordered chains, domains and pinholes, and may rebuild the face, as thiolates do on Cu, Ag and Au by binding adatoms. The search started from the stated form of the head, with acidic protons free to move, so another form may be lower. No barrier to forming the layer, or to its falling apart, was calculated. The energies leave out the entropy that a gas loses on binding, and any solvent, so they don't by themselves say which density forms. ", "face": {"name": "bare Ru(0001)", "made": "The slab was cut from the bulk crystal, with 4 atomic layers. The lowest 2 are held at the bulk's places. It keeps the lattice constants of r²SCAN+rVV10, and was relaxed again in each layer's own cell."}, "molecule": {"formula": "C₁₂H₂₇O₃P", "smiles": "OP(=O)(O)CCCCCCCCCCCC", "R": "dodecyl"}, "equation": "R–PO(OH)₂ → RPO₃H* + ½ H₂", "notation": "* marks what is on the face, and a negative energy is downhill from the clean face and the gas. A tilt is from the face's normal, and the thickness runs from the clean face's highest atom to each molecule's highest, both other than H, and is averaged over the cell's molecules. The change of work function is that of the vacuum level over the face, against that under the slab.", "layers": [{"molecules_per_nm²": 4.54, "area_per_molecule_Å²": 22.0, "molecules_in_the_cell": 2, "k_points": "5×9", "energy_of_the_equation_per_molecule_eV": {"rev-vdW-DF2": -3.02, "r²SCAN+rVV10": -3.38, "optB88-vdW": -3.5, "BEEF-vdW": -2.08}, "energy_per_area_in_rev-vdW-DF2_eV_per_nm²": -13.7, "change_of_work_function_eV": {"rev-vdW-DF2": -2.69, "r²SCAN+rVV10": -2.65, "optB88-vdW": -2.64, "BEEF-vdW": -2.47}, "work_function_of_the_clean_slab_eV": {"rev-vdW-DF2": 5.34, "r²SCAN+rVV10": 5.16, "optB88-vdW": 5.32, "BEEF-vdW": 5.23}, "tilt_of_each_tail_degrees": [40, 42], "thickness_Å": 14.7, "gauche_bonds_within_the_cell's_tails": 0, "each_molecule's_bonds_to_the_face_Å": ["O–Ru 2.19, O–Ru 2.23, O–Ru 2.39", "O–Ru 2.13, O–Ru 2.15, O–Ru 2.32"], "packings_relaxed_with_the_potential": 239, "DFT's_other_packings_above_it_eV_per_molecule": [0.1, 0.16]}, {"molecules_per_nm²": 3.97, "area_per_molecule_Å²": 25.2, "molecules_in_the_cell": 1, "k_points": "8×9", "energy_of_the_equation_per_molecule_eV": {"rev-vdW-DF2": -2.97, "r²SCAN+rVV10": -3.27, "optB88-vdW": -3.45, "BEEF-vdW": -2.29}, "energy_per_area_in_rev-vdW-DF2_eV_per_nm²": -11.8, "change_of_work_function_eV": {"rev-vdW-DF2": -2.59, "r²SCAN+rVV10": -2.57, "optB88-vdW": -2.54, "BEEF-vdW": -2.38}, "work_function_of_the_clean_slab_eV": {"rev-vdW-DF2": 5.34, "r²SCAN+rVV10": 5.17, "optB88-vdW": 5.32, "BEEF-vdW": 5.23}, "tilt_of_each_tail_degrees": [46], "thickness_Å": 14.0, "gauche_bonds_within_the_cell's_tails": 0, "each_molecule's_bonds_to_the_face_Å": ["O–Ru 2.17, O–Ru 2.19, O–Ru 2.41"], "packings_relaxed_with_the_potential": 232, "DFT's_other_packings_above_it_eV_per_molecule": [0.19]}, {"molecules_per_nm²": 3.17, "area_per_molecule_Å²": 31.5, "molecules_in_the_cell": 1, "k_points": "6×9", "energy_of_the_equation_per_molecule_eV": {"rev-vdW-DF2": -2.89, "r²SCAN+rVV10": -3.16, "optB88-vdW": -3.33, "BEEF-vdW": -2.31}, "energy_per_area_in_rev-vdW-DF2_eV_per_nm²": -9.2, "change_of_work_function_eV": {"rev-vdW-DF2": -2.08, "r²SCAN+rVV10": -2.07, "optB88-vdW": -2.04, "BEEF-vdW": -1.89}, "work_function_of_the_clean_slab_eV": {"rev-vdW-DF2": 5.34, "r²SCAN+rVV10": 5.17, "optB88-vdW": 5.32, "BEEF-vdW": 5.23}, "tilt_of_each_tail_degrees": [53], "thickness_Å": 12.4, "gauche_bonds_within_the_cell's_tails": 0, "each_molecule's_bonds_to_the_face_Å": ["O–Ru 2.14, O–Ru 2.16, O–Ru 2.58"], "packings_relaxed_with_the_potential": 240, "DFT's_other_packings_above_it_eV_per_molecule": [0.02, 0.1]}], "between_the_densities": {"molecules_per_nm²_with_the_lowest_energy_per_molecule": {"rev-vdW-DF2": 4.54, "r²SCAN+rVV10": 4.54, "optB88-vdW": 4.54, "BEEF-vdW": 3.17}, "one_density_is_within_0.05_eV_of_the_lowest_in_every_method": false, "energy_of_each_added_molecule_eV": {"from 3.17 to 3.97 per nm²": {"rev-vdW-DF2": -3.3, "r²SCAN+rVV10": -3.7, "optB88-vdW": -4.0, "BEEF-vdW": -2.2}, "from 3.97 to 4.54 per nm²": {"rev-vdW-DF2": -3.3, "r²SCAN+rVV10": -4.1, "optB88-vdW": -3.8, "BEEF-vdW": -0.6}}, "note": "An added molecule's energy is a small difference between two layers, which magnifies their errors several times."}, "structure_of_one_layer": {"molecules_per_nm²": 4.54, "cell_Å": [[-9.44, 2.336, 0.0], [0.0, -4.671, 0.0], [0.0, 0.0, 42.0]], "atoms_Å": ["Ru -6.74 -0.78 1.00 held", "Ru -5.39 -1.56 3.13 held", "Ru -6.74 -0.78 5.28", "Ru -5.42 -1.56 7.34", "Ru -8.09 1.56 1.00 held", "Ru -6.74 0.78 3.13 held", "Ru -8.08 1.56 5.27", "Ru -6.76 0.77 7.34", "Ru -4.05 -0.78 1.00 held", "Ru -2.70 -1.56 3.13 held", "Ru -4.05 -0.78 5.29", "Ru -2.70 -1.55 7.33", "Ru -5.39 -3.11 1.00 held", "Ru -4.05 0.78 3.13 held", "Ru -5.39 -3.12 5.29", "Ru -4.04 0.78 7.36", "Ru -1.35 -0.78 1.00 held", "Ru 0.00 -1.56 3.13 held", "Ru -1.35 -0.78 5.27", "Ru 0.04 -1.56 7.32", "Ru -2.70 -3.11 1.00 held", "Ru -1.35 -3.89 3.13 held", "Ru -2.70 -3.11 5.28", "Ru -1.34 -3.89 7.30", "Ru 0.00 -3.11 1.00 held", "Ru -8.09 -1.56 3.13 held", "Ru 0.01 -3.12 5.26", "Ru -8.09 -1.56 7.29", "O -4.07 0.90 9.55", "P -5.32 1.58 10.08", "O -5.64 2.98 9.55", "O -6.60 0.66 9.72", "C -5.28 1.66 11.90", "C -4.11 2.47 12.47", "C -4.23 2.72 13.98", "C -3.10 3.58 14.55", "C -3.22 3.92 16.04", "C -2.09 4.82 16.53", "C -2.21 5.22 18.00", "C -1.09 6.14 18.49", "C -1.23 6.55 19.95", "C -0.10 7.45 20.46", "C -0.27 7.86 21.92", "C 0.87 8.74 22.44", "H -6.34 -0.33 9.78", "H -6.24 2.11 12.20", "H -5.28 0.62 12.29", "H -4.04 3.43 11.94", "H -3.16 1.94 12.25", "H -4.28 1.75 14.52", "H -5.20 3.22 14.19", "H -3.05 4.52 13.98", "H -2.13 3.07 14.37", "H -3.25 2.99 16.63", "H -4.19 4.42 16.22", "H -2.05 5.73 15.91", "H -1.12 4.31 16.38", "H -2.25 4.31 18.64", "H -3.19 5.73 18.17", "H -1.05 7.04 17.85", "H -0.11 5.63 18.34", "H -1.28 5.64 20.58", "H -2.20 7.06 20.09", "H -0.04 8.36 19.83", "H 0.87 6.93 20.34", "H -1.23 8.39 22.04", "H -0.36 6.95 22.55", "H 0.69 9.06 23.48", "H 0.99 9.64 21.82", "H 1.83 8.20 22.43", "O 0.10 -1.42 9.46", "P -1.13 -0.69 9.96", "O -1.37 0.73 9.43", "O -2.45 -1.58 9.63", "C -1.02 -0.49 11.74", "C 0.18 0.40 12.07", "C 0.15 0.86 13.53", "C 1.28 1.80 13.90", "C 1.18 2.25 15.36", "C 2.30 3.18 15.80", "C 2.16 3.60 17.26", "C 3.27 4.51 17.75", "C 3.10 4.92 19.21", "C 4.22 5.82 19.73", "C 4.03 6.23 21.19", "C 5.16 7.12 21.71", "H -2.24 -2.58 9.71", "H -1.96 -0.01 12.07", "H -0.95 -1.47 12.23", "H 0.21 1.27 11.40", "H 1.11 -0.17 11.86", "H 0.15 -0.02 14.20", "H -0.82 1.36 13.72", "H 1.28 2.67 13.23", "H 2.25 1.29 13.74", "H 1.16 1.36 16.01", "H 0.21 2.75 15.51", "H 2.33 4.08 15.15", "H 3.28 2.68 15.65", "H 2.12 2.69 17.90", "H 1.18 4.10 17.40", "H 3.32 5.42 17.12", "H 4.25 4.01 17.62", "H 3.04 4.01 19.84", "H 2.13 5.43 19.34", "H 4.28 6.73 19.10", "H 5.19 5.30 19.62", "H 3.06 6.76 21.30", "H 3.95 5.33 21.82", "H 4.98 7.44 22.75", "H 5.26 8.03 21.09", "H 6.12 6.59 21.68"]}, "run_times": ["rev-vdW-DF2 relaxation of a molecule in VASP, with the learned potential PET-MAD-S choosing the steps, 4 runs (43 atoms): 391 to 605 s each on 32 vCPUs (AMD EPYC, Intel Xeon).", "single points of a molecule in VASP, in rev-vdW-DF2, optB88-vdW, BEEF-vdW (43 atoms): 412 s on 32 vCPUs (AMD EPYC).", "single points of a molecule in VASP, in r²SCAN+rVV10 (43 atoms): 683 s on 32 vCPUs (AMD EPYC).", "rev-vdW-DF2 relaxation of a molecule in VASP, with the learned potential PET-MAD-S choosing the steps (2 atoms): 160 s on 8 vCPUs (AMD EPYC).", "single points of a molecule in VASP, in rev-vdW-DF2, optB88-vdW, BEEF-vdW (2 atoms): 206 s on 8 vCPUs (AMD EPYC).", "single points of a molecule in VASP, in r²SCAN+rVV10 (2 atoms): 183 s on 8 vCPUs (AMD EPYC).", "search over packings with the learned potential PET-MAD-S and D3, 6 runs (52 to 112 atoms): 262 to 990 s each on 32 vCPUs (AMD EPYC, Intel Xeon).", "rev-vdW-DF2 relaxation in VASP, with the learned potential PET-MAD-S choosing the steps, 9 runs (58 to 112 atoms): 3,309 to 34,980 s each on 32 vCPUs (AMD EPYC, Intel Xeon).", "rev-vdW-DF2 relaxation in VASP, with the learned potential PET-MAD-S choosing the steps, 7 runs (16 to 28 atoms): 631 to 3,980 s each on 16 vCPUs (AMD EPYC, Intel Xeon).", "single points in VASP, in rev-vdW-DF2, optB88-vdW, BEEF-vdW, 4 runs (58 to 112 atoms): 2,553 to 9,239 s each on 32 vCPUs (AMD EPYC, Intel Xeon).", "single points in VASP, in r²SCAN+rVV10, 6 runs (16 to 112 atoms): 1,466 to 15,796 s each on 32 vCPUs (AMD EPYC, Intel Xeon).", "single points in VASP, in rev-vdW-DF2, with spin, 3 runs (58 to 112 atoms): 760 to 2,102 s each on 32 vCPUs (AMD EPYC, Intel Xeon).", "single points in VASP, in rev-vdW-DF2, optB88-vdW, BEEF-vdW, 4 runs (16 to 28 atoms): 3,461 to 6,233 s each on 16 vCPUs (AMD EPYC).", "search over packings with the learned potential PET-MAD-S and D3, 12 runs (28 to 62 atoms): 126 to 513 s each on 16 vCPUs (AMD EPYC, Intel Xeon)."]}